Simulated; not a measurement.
{"material": "P-4m2 CdZnTe₂(100) [zincblende (110)] on Ia-3 La₂O₃(110)", "family": "junctions of semiconductors and insulators", "design": {"substrate": "La2O3 Ia-3", "film": "CdZnTe2", "fit": 1}, "method": "One abrupt interface between two stoichiometric slabs in vacuum, at 0 K, with the film strained to the substrate. Indices are on the axes of each space group's standard setting. Each crystal was relaxed beforehand in r²SCAN+rVV10 in VASP. The learned potential PET-MAD ranked its faces and endings, and with D3 chose the arrangement, and but for magnetic metals and some other magnets set the film's thinning and inner displacements and each slab's far face, which DFT holds as they are. r²SCAN+rVV10 in our DFT code (PAW, 480 eV, dipole correction) relaxed up to 6 Å on each side of the interface, and the same atoms of each slab alone, for up to three pairs of endings. The values are those of the pair with the highest work of separation less the cost of its two cuts, which is the potential's less what the bare slabs gain in DFT. Band edges are those of the unstrained bulk crystals in HSE06, plus any spin–orbit shift from r²SCAN in VASP, lined up by the atoms' potentials in each slab's middle, and followed to the interface along any field there.", "check_against_measurements": {"summary": "The valence offsets were compared with published measurements on 103 pairs, whatever face was measured, and the conduction offsets on 40, many of them derived from measured gaps. They were 0.91 and 0.93 eV off (root mean square). Half of the valence offsets were within 0.38 eV, but 19 missed by over 1 eV, and the worst by 3.9 eV. Sorted afterwards, those with a face that is said to be made neutral by a partly filled plane, or with a warning of a field, did no better than predicting no change, and those with a gap of over 6 eV were about 1.2 eV off. The work and the dipole are unchecked. About a fifth of the library was added after this comparison: most of its magnets, ordered alloys and semimetals, every crystal of over 24 atoms, and those with Pr, Nd or a noble gas.", "properties": {"valence offset": {"bar": "missed, with a mean error in a change of 0.92 eV, against a bar of 0.35 and 1.76 for predicting no change", "least_change_taken_as_resolved": "0.95 eV"}, "conduction offset": {"bar": "missed, with a mean error in a change of 0.70 eV, against a bar of 0.35 and 1.42 for predicting no change", "least_change_taken_as_resolved": "0.95 eV"}}}, "warnings": ["Under this face, CdZnTe₂'s ordered cell has planes with unlike shares of Cd and Zn, where a random alloy's are alike. So its bare levels and the values belong to this ordering and ending, and needn't be the alloy's.", "Only those faces of La₂O₃ that have small cells were tried, so it may have one of lower energy.", "CdZnTe₂ is a small ordered cell, which stands for a crystal whose mixed atoms are usually disordered. Its gap and band edges may differ from a random one's by a few tenths of an eV.", "Nothing tests how far the two crystals would react in time, or whether this interface could be grown. Other faces, endings or oxygen contents can give very different values."], "substrate": {"formula": "La2O3", "space_group": "Ia-3", "lattice_lengths_A": [11.335, 11.335, 11.335], "face": "(110)", "cells_in_the_ending": 1, "outer_planes_before_relaxing": "LaO₃, La₃O₃ at 0.4 Å, La₃O₄ at 2.2 Å, LaO₂ at 2.5 Å", "on_the_relaxed_bare_face": "each element's outermost atom lies at a depth of 0.0 Å for O and 0.1 Å for La", "hse06_gap_eV": 4.91, "r2scan_rvv10_gap_without_spin_orbit_coupling_eV": 3.78, "spin_orbit_coupling_included": true, "bare_ionisation_energy_eV": 5.17, "bare_electron_affinity_eV": 0.26}, "film": {"formula": "CdZnTe2", "space_group": "P-4m2", "lattice_lengths_A": [4.431, 4.431, 6.381], "face": "(100)", "cells_in_the_ending": 1, "outer_planes_before_relaxing": "CdTe, ZnTe at 2.2 Å", "on_the_relaxed_bare_face": "each element's outermost atom lies at a depth of 0.0 Å for Te, 0.7 Å for Cd and 2.2 Å for Zn", "note": "The lattice lengths are the unstrained crystal's, and the bare levels the strained film's.", "hse06_gap_eV": 1.53, "r2scan_rvv10_gap_without_spin_orbit_coupling_eV": 1.36, "spin_orbit_coupling_included": true, "bare_ionisation_energy_eV": 5.33, "bare_electron_affinity_eV": 3.8}, "fit": "6 cells of CdZnTe₂(100) on 2 of La₂O₃(110), with [021] along [001], in 181.7 Å² and 320 atoms; the film is strained by +4.4% and +2.6% in the plane and −2.2% along its normal", "values": {"valence_offset_eV": 1.6, "conduction_offset_eV": -1.78, "work_of_separation_J_per_m2": 0.49, "shortest_distance_across_A": 2.19, "interface_dipole_eV": 1.77, "alignment": "straddling (type I), with the lower conduction edge in CdZnTe₂ and the higher valence edge in CdZnTe₂"}, "standard_errors": {"work_of_separation_J_per_m2": 0.05, "valence_offset_eV": 0.51, "conduction_offset_eV": 0.51, "interface_dipole_eV": 0.39, "shortest_distance_across_A": 0.17}, "definitions": {"valence_offset_eV": "The film's valence edge less the substrate's.", "conduction_offset_eV": "The film's conduction edge less the substrate's.", "work_of_separation_J_per_m2": "The energy to part the interface into two relaxed slabs, with the film still strained.", "shortest_distance_across_A": "The shortest distance between an atom of the substrate and one of the film.", "interface_dipole_eV": "How far joining raises the film's levels against the substrate's, from where a common vacuum level puts them.", "standard_errors": "Rough allowances for tied endings, a field in a slab, charge in r²SCAN's bands or a semimetal's gap on the k-mesh. They aren't statistical, and leave out the method's own error."}, "search": ["the learned potential PET-MAD, with D3's dispersion, relaxed 128 placings of 4 pairs of endings, and has a work of separation of 0.55 J/m² for this one", "La₂O₃ ends, before relaxing and in one cell of its face, in LaO₃, La₃O₃ at 0.4 Å, La₃O₄ at 2.2 Å, LaO₂ at 2.5 Å", "CdZnTe₂ ends, before relaxing and in one cell of its face, in CdTe, ZnTe at 2.2 Å", "CdZnTe₂'s indices are on its ordered cell's axes, and its (100) is the (110) face of its parent zincblende"], "other_endings": ["in the same DFT with La₂O₃ ending in La₃O₄, LaO₂ at 0.4 Å, LaO₃ at 2.0 Å, La₃O₃ at 2.4 Å, which ranks 0.05 J/m² behind: valence offset +1.13 eV, conduction offset −2.25 eV, dipole +1.42 eV and work of separation 0.45 J/m², with a bare ionisation energy of 5.04 eV for La₂O₃ and Cd–O nearest across (its joined cell's furthest atom, of Cd, moved 0.92 Å)", "in the same DFT with La₂O₃ ending in La₃O₄, LaO₂ at 0.4 Å, LaO₃ at 2.0 Å, La₃O₃ at 2.4 Å and CdZnTe₂ ending in ZnTe, CdTe at 2.2 Å, which ranks 0.11 J/m² behind: valence offset +0.58 eV, conduction offset −2.80 eV, dipole +0.99 eV and work of separation 0.38 J/m², with a bare ionisation energy of 5.04 eV for La₂O₃, a bare ionisation energy of 5.45 eV for CdZnTe₂ and Zn–O nearest across (its joined cell's furthest atom, of Zn, moved 0.86 Å)", "another pair of endings ties with the first, in this ranking or in the potential's alone, so its values could have come first"], "bonding": "shortest distance across 2.19 Å (Cd–O, the film's atom first); contacts within 1.17 times their covalent radii and 0.7 Å of both atoms' shortest: Cd–O 2.2 per nm² at 2.19–2.31 Å, Te–La 4.4 per nm² at 3.25–3.89 Å, Cd–La 1.1 per nm² at 3.59–3.81 Å", "structure": {"cell_A": [[6.544, 9.255, 0.0], [-13.088, 9.255, 0.0], [0.0, 0.0, 53.76]], "symbols": "La O O O La La O O O La O La O O La La O O La O La O O O La La O O O La O La O O La La O O La O La O O O La La O O O La O La O O La La O O La O La O O O La La O O O La O La O O La La O O La O La O O O La La O O O La O La O O La La O O La O La O O O La La O O O La O La O O La La O O La O La O O O La La O O O La O La O O La La O O La O La O O O La La O O O La O La O O La La O O La O La O O O La La O O O La O La O O La La O O La O La O O O La La O O O La O La O O La La O O La O Zn Te Cd Te Zn Te Cd Te Zn Te Cd Te Zn Te Cd Te Zn Te Cd Te Zn Te Cd Te Zn Te Cd Te Zn Te Cd Te Zn Te Cd Te Zn Te Cd Te Zn Te Cd Te Zn Te Cd Te Zn Te Cd Te Zn Te Cd Te Zn Te Cd Te Zn Te Cd Te Zn Te Cd Te Zn Te Cd Te Zn Te Cd Te Zn Te Cd Te Zn Te Cd Te Zn Te Cd Te Zn Te Cd Te Zn Te Cd Te Zn Te Cd Te Zn Te Cd Te Zn Te Cd Te Zn Te Cd Te Zn Te Cd Te Zn Te Cd Te", "substrate_atoms": 200, "positions_from_the_learned_potential_A": [[1.87, 5.61, 6.68], [5.87, 8.56, 6.78], [-7.52, 10.19, 6.73], [-8.88, 14.8, 6.86], [-8.38, 12.46, 6.92], [-1.84, 7.83, 6.89], [-6.15, 12.77, 7.18], [2.18, 3.46, 7.08], [-0.43, 5.98, 6.97], [-5.23, 10.53, 7.08], [-0.83, 9.18, 8.39], [4.75, 7.07, 8.48], [2.24, 6.88, 8.56], [-0.58, 2.4, 8.7], [-1.57, 4.6, 8.7], [-8.21, 9.25, 8.75], [-5.93, 16.08, 8.8], [-8.82, 11.6, 9.03], [-11.32, 11.45, 9.01], [-5.81, 9.37, 9.05], [-1.45, 7.96, 10.59], [-5.98, 12.73, 10.62], [-8.75, 15.23, 10.61], [-0.54, 5.66, 10.73], [1.82, 6.04, 10.79], [-4.75, 10.68, 10.79], [2.22, 3.69, 10.86], [0.87, 8.36, 10.92], [-12.2, 10.14, 10.94], [-8.35, 12.87, 11.0], [4.17, 9.25, 12.47], [-5.09, 14.01, 12.54], [-2.49, 7.17, 12.56], [-9.03, 11.27, 12.68], [4.91, 6.94, 12.77], [1.64, 2.31, 12.77], [-0.78, 2.61, 12.86], [2.49, 6.72, 12.98], [1.82, 9.12, 13.0], [-7.44, 13.89, 13.07], [-4.72, 10.28, 14.54], [2.38, 3.73, 14.62], [-0.9, 5.52, 14.63], [-12.05, 10.21, 14.71], [-1.82, 7.83, 14.77], [-8.37, 12.46, 14.77], [0.55, 8.24, 14.84], [5.5, 7.94, 14.92], [-7.1, 10.42, 14.93], [1.45, 5.92, 15.0], [-7.33, 13.81, 16.48], [1.45, 2.45, 16.55], [-4.31, 11.53, 16.57], [2.72, 7.07, 16.69], [-8.18, 9.25, 16.78], [-1.64, 4.63, 16.78], [-9.26, 11.44, 16.87], [-2.23, 6.98, 16.99], [-7.99, 16.06, 17.01], [0.78, 4.7, 17.08], [-7.99, 12.59, 18.55], [0.55, 8.09, 18.62], [-12.05, 10.57, 18.64], [-7.1, 10.27, 18.71], [-4.72, 10.68, 18.78], [1.82, 6.05, 18.78], [5.5, 8.3, 18.85], [-5.65, 12.99, 18.92], [-8.92, 14.78, 18.94], [-1.82, 8.23, 19.01], [0.86, 4.62, 20.42], [-8.38, 9.38, 20.56], [-9.08, 11.76, 20.49], [-5.74, 15.89, 20.68], [1.62, 2.3, 20.76], [-8.16, 16.22, 20.8], [2.51, 7.28, 20.84], [-4.03, 11.37, 20.95], [-1.45, 4.49, 20.99], [-10.75, 9.23, 21.04], [1.84, 5.69, 22.52], [5.7, 8.28, 22.69], [-7.41, 10.19, 22.57], [-8.76, 14.9, 22.71], [-8.34, 12.52, 22.7], [-1.84, 7.82, 22.82], [-5.95, 12.93, 22.75], [2.28, 3.35, 22.83], [-0.53, 5.77, 22.92], [-5.08, 10.57, 22.97], [-0.8, 9.39, 24.19], [4.63, 7.1, 24.62], [2.23, 6.97, 24.38], [-0.34, 2.64, 24.47], [-4.84, 13.83, 24.55], [-8.18, 9.38, 24.71], [-6.08, 15.78, 25.09], [-8.79, 11.66, 24.73], [-11.14, 11.48, 24.79], [-5.85, 9.63, 25.13], [-1.4, 14.86, 6.68], [-3.95, 8.56, 6.78], [2.3, 10.19, 6.73], [-5.61, 5.54, 6.86], [1.44, 12.46, 6.92], [-5.11, 17.09, 6.89], [-2.88, 3.51, 7.18], [-1.09, 12.71, 7.08], [-3.7, 15.23, 6.97], [4.59, 10.53, 7.08], [-10.64, 9.18, 8.39], [-5.07, 7.07, 8.48], [-7.58, 6.88, 8.56], [-3.85, 11.66, 8.7], [-4.84, 13.86, 8.7], [1.6, 9.25, 8.75], [-2.66, 6.83, 8.8], [1.0, 11.6, 9.03], [-1.5, 11.45, 9.01], [4.0, 9.37, 9.05], [-4.72, 17.21, 10.59], [-2.71, 3.47, 10.62], [-5.48, 5.98, 10.61], [-3.82, 14.91, 10.73], [-7.99, 6.04, 10.79], [-1.47, 1.43, 10.79], [-1.05, 12.94, 10.86], [-8.95, 8.36, 10.92], [-2.39, 10.14, 10.94], [-5.08, 3.62, 11.0], [-5.65, 9.25, 12.47], [-1.82, 4.76, 12.54], [-5.76, 16.42, 12.56], [0.78, 11.27, 12.68], [-4.91, 6.94, 12.77], [-1.64, 11.57, 12.77], [-4.06, 11.86, 12.86], [-7.33, 6.72, 12.98], [-7.99, 9.12, 13.0], [-4.17, 4.64, 13.07], [-1.45, 1.02, 14.54], [-0.9, 12.98, 14.62], [-4.17, 14.77, 14.63], [-2.23, 10.21, 14.71], [-5.09, 17.09, 14.77], [1.45, 12.46, 14.77], [-9.27, 8.24, 14.84], [-4.31, 7.94, 14.92], [2.72, 10.42, 14.93], [-8.37, 5.92, 15.0], [-4.06, 4.56, 16.48], [-1.82, 11.7, 16.55], [-1.04, 2.27, 16.57], [-7.1, 7.07, 16.69], [1.64, 9.25, 16.78], [-4.91, 13.88, 16.78], [0.55, 11.44, 16.87], [-5.5, 16.24, 16.99], [-4.72, 6.81, 17.01], [-2.49, 13.95, 17.08], [-4.72, 3.34, 18.55], [-9.27, 8.09, 18.62], [-2.23, 10.57, 18.64], [2.72, 10.27, 18.71], [-1.45, 1.42, 18.78], [-7.99, 6.05, 18.78], [-4.31, 8.3, 18.85], [-2.38, 3.73, 18.92], [-5.65, 5.53, 18.94], [-11.64, 8.23, 19.01], [-2.32, 13.87, 20.49], [1.45, 9.42, 20.56], [0.8, 11.85, 20.61], [-2.5, 6.63, 20.69], [-1.61, 11.56, 20.83], [-4.91, 6.91, 20.78], [-7.31, 7.23, 20.84], [-0.8, 2.08, 20.97], [-4.66, 13.78, 20.92], [-0.9, 9.26, 21.03], [-7.93, 5.7, 22.61], [-4.25, 8.36, 22.66], [2.33, 10.24, 22.64], [-5.49, 5.6, 22.73], [1.46, 12.49, 22.92], [-5.08, 17.12, 22.83], [-2.68, 3.63, 22.93], [-0.97, 12.55, 23.03], [-3.81, 15.05, 22.94], [-1.73, 1.29, 23.1], [-10.57, 9.43, 24.07], [-5.07, 7.21, 24.53], [-7.44, 7.18, 24.31], [-3.65, 11.81, 24.32], [-1.58, 4.65, 24.66], [1.64, 9.18, 24.62], [-2.89, 6.48, 24.46], [0.93, 11.53, 25.18], [-1.49, 11.36, 24.98], [3.99, 9.22, 24.74], [-1.63, 4.22, 46.35], [-0.54, 6.53, 47.08], [1.16, 6.53, 44.83], [-3.69, 4.22, 44.71], [-2.08, 4.23, 42.58], [-0.63, 6.54, 42.58], [1.21, 6.55, 40.42], [-3.64, 4.23, 40.42], [-2.08, 4.23, 38.25], [-0.63, 6.54, 38.25], [1.21, 6.55, 36.09], [-3.64, 4.23, 36.08], [-2.08, 4.23, 33.92], [-0.63, 6.54, 33.92], [1.27, 6.5, 31.84], [-3.74, 4.25, 31.82], [-2.11, 4.26, 29.77], [-0.71, 6.57, 29.76], [1.5, 6.58, 28.17], [-3.48, 4.38, 27.53], [-8.18, 8.84, 46.35], [-7.09, 11.16, 47.08], [-5.38, 11.16, 44.83], [-10.23, 8.85, 44.71], [-8.62, 8.86, 42.58], [-7.17, 11.17, 42.58], [-5.33, 11.18, 40.42], [-10.18, 8.86, 40.42], [-8.62, 8.86, 38.25], [-7.17, 11.17, 38.25], [-5.33, 11.18, 36.09], [-10.18, 8.86, 36.08], [-8.62, 8.86, 33.92], [-7.17, 11.17, 33.92], [-5.43, 11.2, 31.67], [-10.18, 8.86, 31.76], [-8.63, 8.95, 29.61], [-7.08, 11.13, 29.3], [-5.29, 10.73, 26.98], [-10.24, 8.97, 27.51], [4.91, 8.84, 46.35], [-0.54, 1.9, 47.08], [1.16, 1.91, 44.83], [2.86, 8.85, 44.71], [4.47, 8.86, 42.58], [-0.63, 1.92, 42.58], [1.21, 1.92, 40.42], [2.91, 8.86, 40.42], [4.47, 8.86, 38.25], [-0.63, 1.92, 38.25], [1.21, 1.92, 36.09], [2.91, 8.86, 36.08], [4.47, 8.86, 33.92], [-0.63, 1.92, 33.92], [1.26, 1.93, 31.86], [2.87, 8.87, 31.82], [4.48, 8.82, 29.74], [-0.73, 1.95, 29.74], [-11.46, 11.33, 28.38], [2.81, 8.94, 27.73], [-1.63, 13.47, 46.35], [-7.09, 6.53, 47.08], [-5.38, 6.53, 44.83], [-3.69, 13.47, 44.71], [-2.08, 13.49, 42.58], [-7.17, 6.54, 42.58], [-5.33, 6.55, 40.42], [-3.64, 13.49, 40.42], [-2.08, 13.49, 38.25], [-7.17, 6.54, 38.25], [-5.33, 6.55, 36.09], [-3.64, 13.49, 36.08], [-2.08, 13.49, 33.92], [-7.17, 6.54, 33.92], [-5.38, 6.61, 31.78], [-3.68, 13.49, 31.78], [-2.18, 13.46, 29.61], [-7.28, 6.57, 29.56], [-4.86, 6.68, 28.28], [-3.86, 13.43, 27.56], [-8.18, 13.47, 46.35], [-7.09, 15.79, 47.08], [-5.38, 15.79, 44.83], [2.86, 4.22, 44.71], [-8.62, 13.49, 42.58], [-7.17, 15.8, 42.58], [-5.33, 15.8, 40.42], [2.91, 4.23, 40.42], [-8.62, 13.49, 38.25], [-7.17, 15.8, 38.25], [-5.33, 15.8, 36.09], [2.91, 4.23, 36.08], [-8.62, 13.49, 33.92], [-7.17, 15.8, 33.92], [-5.37, 15.8, 31.72], [-10.1, 13.47, 31.68], [-8.49, 13.46, 29.51], [-7.16, 15.83, 29.45], [-5.43, 15.97, 27.2], [2.94, 4.35, 27.39], [-1.63, 8.84, 46.35], [-0.54, 11.16, 47.08], [1.16, 11.16, 44.83], [-3.69, 8.85, 44.71], [-2.08, 8.86, 42.58], [-0.63, 11.17, 42.58], [1.21, 11.18, 40.42], [-3.64, 8.86, 40.42], [-2.08, 8.86, 38.25], [-0.63, 11.17, 38.25], [1.21, 11.18, 36.09], [-3.64, 8.86, 36.08], [-2.08, 8.86, 33.92], [-0.63, 11.17, 33.92], [1.14, 11.18, 31.72], [-3.66, 8.91, 31.74], [-2.03, 8.97, 29.66], [-0.6, 11.27, 29.42], [1.38, 11.44, 27.35], [-3.3, 8.78, 27.38]], "relaxed_positions_A": [[1.87, 5.61, 6.68], [5.87, 8.56, 6.78], [-7.52, 10.19, 6.73], [-8.88, 14.8, 6.86], [-8.38, 12.46, 6.92], [-1.84, 7.83, 6.89], [-6.15, 12.77, 7.18], [2.18, 3.46, 7.08], [-0.43, 5.98, 6.97], [-5.23, 10.53, 7.08], [-0.83, 9.18, 8.39], [4.75, 7.07, 8.48], [2.24, 6.88, 8.56], [-0.58, 2.4, 8.7], [-1.57, 4.6, 8.7], [-8.21, 9.25, 8.75], [-5.93, 16.08, 8.8], [-8.82, 11.6, 9.03], [-11.32, 11.45, 9.01], [-5.81, 9.37, 9.05], [-1.45, 7.96, 10.59], [-5.98, 12.73, 10.62], [-8.75, 15.23, 10.61], [-0.54, 5.66, 10.73], [1.82, 6.04, 10.79], [-4.75, 10.68, 10.79], [2.22, 3.69, 10.86], [0.87, 8.36, 10.92], [-12.2, 10.14, 10.94], [-8.35, 12.87, 11.0], [4.17, 9.25, 12.47], [-5.09, 14.01, 12.54], [-2.49, 7.17, 12.56], [-9.03, 11.27, 12.68], [4.91, 6.94, 12.77], [1.64, 2.31, 12.77], [-0.78, 2.61, 12.86], [2.49, 6.72, 12.98], [1.82, 9.12, 13.0], [-7.44, 13.89, 13.07], [-4.72, 10.28, 14.54], [2.38, 3.73, 14.62], [-0.9, 5.52, 14.63], [-12.05, 10.21, 14.71], [-1.82, 7.83, 14.77], [-8.37, 12.46, 14.77], [0.55, 8.24, 14.84], [5.5, 7.94, 14.92], [-7.1, 10.42, 14.93], [1.45, 5.92, 15.0], [-7.33, 13.81, 16.48], [1.45, 2.45, 16.55], [-4.31, 11.53, 16.57], [2.72, 7.07, 16.69], [-8.18, 9.25, 16.78], [-1.64, 4.63, 16.78], [-9.26, 11.44, 16.87], [-2.23, 6.98, 16.99], [-7.99, 16.06, 17.01], [0.78, 4.7, 17.08], [-7.99, 12.59, 18.55], [0.55, 8.09, 18.62], [-12.05, 10.57, 18.64], [-7.1, 10.27, 18.71], [-4.72, 10.68, 18.78], [1.82, 6.05, 18.78], [5.5, 8.3, 18.85], [-5.65, 12.99, 18.92], [-8.92, 14.78, 18.94], [-1.82, 8.23, 19.01], [0.86, 4.61, 20.46], [-8.38, 9.38, 20.56], [-9.06, 11.77, 20.53], [-5.75, 15.9, 20.71], [1.62, 2.3, 20.78], [-8.17, 16.22, 20.8], [2.5, 7.27, 20.86], [-4.04, 11.35, 20.99], [-1.46, 4.47, 21.01], [-10.75, 9.22, 21.06], [1.84, 5.67, 22.55], [5.7, 8.28, 22.74], [-7.42, 10.16, 22.62], [-8.76, 14.88, 22.73], [-8.35, 12.5, 22.75], [-1.86, 7.8, 22.84], [-5.94, 12.9, 22.82], [2.28, 3.33, 22.88], [-0.54, 5.78, 22.96], [-5.12, 10.54, 22.99], [-0.83, 9.4, 24.24], [4.63, 7.11, 24.6], [2.23, 6.97, 24.43], [-0.35, 2.63, 24.49], [-4.89, 13.87, 24.6], [-8.19, 9.34, 24.76], [-6.13, 15.74, 25.24], [-8.8, 11.63, 24.8], [-11.14, 11.47, 24.85], [-5.84, 9.49, 25.14], [-1.4, 14.86, 6.68], [-3.95, 8.56, 6.78], [2.3, 10.19, 6.73], [-5.61, 5.54, 6.86], [1.44, 12.46, 6.92], [-5.11, 17.09, 6.89], [-2.88, 3.51, 7.18], [-1.09, 12.71, 7.08], [-3.7, 15.23, 6.97], [4.59, 10.53, 7.08], [-10.64, 9.18, 8.39], [-5.07, 7.07, 8.48], [-7.58, 6.88, 8.56], [-3.85, 11.66, 8.7], [-4.84, 13.86, 8.7], [1.6, 9.25, 8.75], [-2.66, 6.83, 8.8], [1.0, 11.6, 9.03], [-1.5, 11.45, 9.01], [4.0, 9.37, 9.05], [-4.72, 17.21, 10.59], [-2.71, 3.47, 10.62], [-5.48, 5.98, 10.61], [-3.82, 14.91, 10.73], [-7.99, 6.04, 10.79], [-1.47, 1.43, 10.79], [-1.05, 12.94, 10.86], [-8.95, 8.36, 10.92], [-2.39, 10.14, 10.94], [-5.08, 3.62, 11.0], [-5.65, 9.25, 12.47], [-1.82, 4.76, 12.54], [-5.76, 16.42, 12.56], [0.78, 11.27, 12.68], [-4.91, 6.94, 12.77], [-1.64, 11.57, 12.77], [-4.06, 11.86, 12.86], [-7.33, 6.72, 12.98], [-7.99, 9.12, 13.0], [-4.17, 4.64, 13.07], [-1.45, 1.02, 14.54], [-0.9, 12.98, 14.62], [-4.17, 14.77, 14.63], [-2.23, 10.21, 14.71], [-5.09, 17.09, 14.77], [1.45, 12.46, 14.77], [-9.27, 8.24, 14.84], [-4.31, 7.94, 14.92], [2.72, 10.42, 14.93], [-8.37, 5.92, 15.0], [-4.06, 4.56, 16.48], [-1.82, 11.7, 16.55], [-1.04, 2.27, 16.57], [-7.1, 7.07, 16.69], [1.64, 9.25, 16.78], [-4.91, 13.88, 16.78], [0.55, 11.44, 16.87], [-5.5, 16.24, 16.99], [-4.72, 6.81, 17.01], [-2.49, 13.95, 17.08], [-4.72, 3.34, 18.55], [-9.27, 8.09, 18.62], [-2.23, 10.57, 18.64], [2.72, 10.27, 18.71], [-1.45, 1.42, 18.78], [-7.99, 6.05, 18.78], [-4.31, 8.3, 18.85], [-2.38, 3.73, 18.92], [-5.65, 5.53, 18.94], [-11.64, 8.23, 19.01], [-2.36, 13.87, 20.5], [1.44, 9.41, 20.56], [0.79, 11.86, 20.65], [-2.5, 6.63, 20.71], [-1.62, 11.55, 20.82], [-4.91, 6.91, 20.78], [-7.32, 7.23, 20.85], [-0.8, 2.07, 20.99], [-4.69, 13.77, 20.95], [-0.9, 9.26, 21.04], [-7.95, 5.7, 22.6], [-4.26, 8.34, 22.68], [2.3, 10.22, 22.67], [-5.53, 5.56, 22.73], [1.43, 12.47, 22.91], [-5.08, 17.13, 22.82], [-2.72, 3.61, 22.97], [-1.05, 12.53, 23.08], [-3.84, 15.04, 23.0], [-1.76, 1.3, 23.13], [-10.59, 9.42, 24.14], [-5.11, 7.17, 24.54], [-7.47, 7.15, 24.32], [-3.84, 11.68, 24.67], [-1.58, 4.65, 24.69], [1.63, 9.17, 24.65], [-2.91, 6.47, 24.5], [0.9, 11.52, 25.27], [-1.47, 11.35, 25.01], [3.95, 9.23, 24.78], [-1.61, 4.27, 46.41], [-0.52, 6.59, 47.15], [1.19, 6.59, 44.9], [-3.66, 4.27, 44.78], [-2.05, 4.29, 42.65], [-0.6, 6.6, 42.65], [1.24, 6.6, 40.49], [-3.61, 4.29, 40.48], [-2.05, 4.29, 38.32], [-0.6, 6.6, 38.32], [1.24, 6.6, 36.15], [-3.61, 4.29, 36.15], [-2.05, 4.29, 33.99], [-0.6, 6.6, 33.98], [1.28, 6.54, 31.88], [-3.69, 4.31, 31.9], [-2.1, 4.3, 29.8], [-0.69, 6.61, 29.82], [1.54, 6.59, 28.22], [-3.49, 4.4, 27.58], [-8.15, 8.9, 46.41], [-7.06, 11.21, 47.15], [-5.36, 11.22, 44.9], [-10.2, 8.9, 44.78], [-8.6, 8.91, 42.65], [-7.15, 11.23, 42.65], [-5.31, 11.23, 40.49], [-10.15, 8.92, 40.48], [-8.6, 8.91, 38.32], [-7.15, 11.23, 38.32], [-5.31, 11.23, 36.15], [-10.15, 8.92, 36.15], [-8.6, 8.91, 33.99], [-7.15, 11.23, 33.98], [-5.44, 11.27, 31.67], [-10.15, 8.92, 31.84], [-8.58, 9.09, 29.68], [-6.99, 11.2, 29.29], [-4.81, 10.81, 26.58], [-10.22, 8.99, 27.6], [4.94, 8.9, 46.41], [-0.52, 1.96, 47.15], [1.19, 1.96, 44.9], [2.89, 8.9, 44.78], [4.49, 8.91, 42.65], [-0.6, 1.97, 42.65], [1.24, 1.98, 40.49], [2.94, 8.92, 40.48], [4.49, 8.91, 38.32], [-0.6, 1.97, 38.32], [1.24, 1.98, 36.15], [2.94, 8.92, 36.15], [4.49, 8.91, 33.99], [-0.6, 1.97, 33.98], [1.26, 1.97, 31.88], [2.88, 8.92, 31.92], [4.48, 8.82, 29.82], [-0.72, 1.97, 29.76], [-11.43, 11.34, 28.43], [2.84, 8.96, 27.79], [-1.61, 13.53, 46.41], [-7.06, 6.59, 47.15], [-5.36, 6.59, 44.9], [-3.66, 13.53, 44.78], [-2.05, 13.54, 42.65], [-7.15, 6.6, 42.65], [-5.31, 6.6, 40.49], [-3.61, 13.54, 40.48], [-2.05, 13.54, 38.32], [-7.15, 6.6, 38.32], [-5.31, 6.6, 36.15], [-3.61, 13.54, 36.15], [-2.05, 13.54, 33.99], [-7.15, 6.6, 33.98], [-5.36, 6.66, 31.8], [-3.64, 13.54, 31.86], [-2.13, 13.53, 29.68], [-7.23, 6.67, 29.6], [-4.81, 6.76, 28.31], [-3.73, 13.51, 27.62], [-8.15, 13.53, 46.41], [-7.06, 15.84, 47.15], [-5.36, 15.84, 44.9], [2.89, 4.27, 44.78], [-8.6, 13.54, 42.65], [-7.15, 15.86, 42.65], [-5.31, 15.86, 40.49], [2.94, 4.29, 40.48], [-8.6, 13.54, 38.32], [-7.15, 15.86, 38.32], [-5.31, 15.86, 36.15], [2.94, 4.29, 36.15], [-8.6, 13.54, 33.99], [-7.15, 15.86, 33.98], [-5.33, 15.86, 31.76], [-10.08, 13.51, 31.77], [-8.47, 13.43, 29.58], [-7.14, 15.84, 29.55], [-5.39, 15.97, 27.29], [2.96, 4.36, 27.46], [-1.61, 8.9, 46.41], [-0.52, 11.21, 47.15], [1.19, 11.22, 44.9], [-3.66, 8.9, 44.78], [-2.05, 8.91, 42.65], [-0.6, 11.23, 42.65], [1.24, 11.23, 40.49], [-3.61, 8.92, 40.48], [-2.05, 8.91, 38.32], [-0.6, 11.23, 38.32], [1.24, 11.23, 36.15], [-3.61, 8.92, 36.15], [-2.05, 8.91, 33.99], [-0.6, 11.23, 33.98], [1.18, 11.24, 31.76], [-3.65, 8.98, 31.83], [-2.03, 9.05, 29.73], [-0.57, 11.33, 29.52], [1.4, 11.43, 27.41], [-3.1, 8.73, 27.39]], "largest_force_eV_per_A": 0.07}, "run_times": ["structure search with the learned potential PET-MAD and D3 (320 atoms): 1,695 s on 16 vCPUs (AMD EPYC).", "r²SCAN+rVV10 potentials and edges of a bulk crystal in our DFT code, 2 runs (4 to 40 atoms): 5 to 14 s each on 16 vCPUs (AMD EPYC).", "HSE06 band edges of a bulk crystal in our DFT code (40 atoms): 18 s on 60 vCPUs (AMD EPYC).", "HSE06 band edges of a bulk crystal in our DFT code (4 atoms): 8 s on 16 vCPUs (AMD EPYC).", "r²SCAN+rVV10 relaxation of a slab in our DFT code, 3 runs (320 atoms): 2,841 to 3,879 s each on 60 vCPUs (AMD EPYC).", "r²SCAN+rVV10 single point of a slab in our DFT code, 3 runs (320 atoms): 562 to 1,342 s each on 60 vCPUs (AMD EPYC, Intel Xeon).", "r²SCAN+rVV10 relaxation of a slab in our DFT code, 4 runs (120 to 200 atoms): 149 to 472 s each on 16 vCPUs (AMD EPYC).", "r²SCAN+rVV10 single point of a slab in our DFT code, 4 runs (120 to 200 atoms): 132 to 222 s each on 16 vCPUs (AMD EPYC)."]}